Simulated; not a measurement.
{"material": "C2/c GdNbO₄(010) on P6₃/mmc BN(0001)", "family": "junctions of semiconductors and insulators", "design": {"substrate": "BN", "film": "GdNbO4", "fit": 1}, "method": "One abrupt interface between two stoichiometric slabs in vacuum, at 0 K, with the film strained to the substrate. Indices are on the axes of each space group's standard setting. Each crystal was relaxed beforehand in r²SCAN+rVV10 in VASP. The learned potential PET-MAD ranked its faces and endings, and with D3 chose the arrangement, and but for magnetic metals and some other magnets set the film's thinning and inner displacements and each slab's far face, which DFT holds as they are. r²SCAN+rVV10 in our DFT code (PAW, 480 eV, dipole correction) relaxed up to 6 Å on each side of the interface, and the same atoms of each slab alone, for up to three pairs of endings. The values are those of the pair with the highest work of separation less the cost of its two cuts, which is the potential's less what the bare slabs gain in DFT. Band edges are those of the unstrained bulk crystals in HSE06, plus any spin–orbit shift from r²SCAN in VASP, lined up by the atoms' potentials in each slab's middle, and followed to the interface along any field there.", "check_against_measurements": {"summary": "The valence offsets were compared with published measurements on 103 pairs, whatever face was measured, and the conduction offsets on 40, many of them derived from measured gaps. They were 0.91 and 0.93 eV off (root mean square). Half of the valence offsets were within 0.38 eV, but 19 missed by over 1 eV, and the worst by 3.9 eV. Sorted afterwards, those with a face that is said to be made neutral by a partly filled plane, or with a warning of a field, did no better than predicting no change, and those with a gap of over 6 eV were about 1.2 eV off. The work and the dipole are unchecked. About a fifth of the library was added after this comparison: most of its magnets, ordered alloys and semimetals, every crystal of over 24 atoms, and those with Pr, Nd or a noble gas.", "properties": {"valence offset": {"bar": "missed, with a mean error in a change of 0.92 eV, against a bar of 0.35 and 1.76 for predicting no change", "least_change_taken_as_resolved": "0.95 eV"}, "conduction offset": {"bar": "missed, with a mean error in a change of 0.70 eV, against a bar of 0.35 and 1.42 for predicting no change", "least_change_taken_as_resolved": "0.95 eV"}}}, "known_limit": "Where our DFT code holds a lanthanide's 4f shell in the core, it uses pslibrary's PAW files with an added f projector. That projector was set by agreement with VASP, so a repeat in VASP isn't wholly independent.", "warnings": ["The 4f electrons of Gd are held in the core, as for a trivalent atom, by pslibrary's PAW files with an added f projector that was set by agreement with VASP.", "Nothing tests how far the two crystals would react in time, or whether this interface could be grown. Other faces, endings or oxygen contents can give very different values."], "substrate": {"formula": "BN", "space_group": "P6_3/mmc", "lattice_lengths_A": [2.502, 2.502, 6.471], "face": "(0001)", "cells_in_the_ending": 1, "outer_planes_before_relaxing": "BN, BN at 3.2 Å", "on_the_relaxed_bare_face": "each element's outermost atom lies at a depth of 0.0 Å for B and 0.0 Å for N", "hse06_gap_eV": 5.52, "r2scan_rvv10_gap_without_spin_orbit_coupling_eV": 4.72, "spin_orbit_coupling_included": false, "bare_ionisation_energy_eV": 6.58, "bare_electron_affinity_eV": 1.07}, "film": {"formula": "GdNbO4", "space_group": "C2/c", "lattice_lengths_A": [7.089, 11.015, 5.095], "face": "(010)", "cells_in_the_ending": 1, "outer_planes_before_relaxing": "O₂, GdNb at 1.0 Å, O₂ at 2.0 Å, O₂ at 2.7 Å", "on_the_relaxed_bare_face": "each element's outermost atom lies at a depth of 0.0 Å for O, 1.0 Å for Gd and 1.1 Å for Nb", "note": "The lattice lengths are the unstrained crystal's, and the bare levels the strained film's.", "hse06_gap_eV": 5.19, "r2scan_rvv10_gap_without_spin_orbit_coupling_eV": 4.12, "spin_orbit_coupling_included": true, "bare_ionisation_energy_eV": 8.37, "bare_electron_affinity_eV": 3.18}, "fit": "2 cells of GdNbO₄(010) on 10 of BN(0001), with [001] along [11-20], in 54.2 Å² and 216 atoms; the film is strained by +3.1% and −2.8% in the plane and +0.2% along its normal", "values": {"valence_offset_eV": -1.61, "conduction_offset_eV": -1.94, "work_of_separation_J_per_m2": 0.31, "shortest_distance_across_A": 2.91, "interface_dipole_eV": 0.18, "alignment": "staggered (type II), with the lower conduction edge in GdNbO₄ and the higher valence edge in BN"}, "standard_errors": {}, "definitions": {"valence_offset_eV": "The film's valence edge less the substrate's.", "conduction_offset_eV": "The film's conduction edge less the substrate's.", "work_of_separation_J_per_m2": "The energy to part the interface into two relaxed slabs, with the film still strained.", "shortest_distance_across_A": "The shortest distance between an atom of the substrate and one of the film.", "interface_dipole_eV": "How far joining raises the film's levels against the substrate's, from where a common vacuum level puts them."}, "search": ["the learned potential PET-MAD, with D3's dispersion, relaxed 32 placings, and has a work of separation of 0.39 J/m² for this one", "BN ends, before relaxing and in one cell of its face, in BN, BN at 3.2 Å", "GdNbO₄ ends, before relaxing and in one cell of its face, in O₂, GdNb at 1.0 Å, O₂ at 2.0 Å, O₂ at 2.7 Å", "the potential has no spin, and was given Y in place of Gd"], "other_endings": [], "bonding": "shortest distance across 2.91 Å (O–B, the film's atom first); contacts within 1.17 times their covalent radii and 0.7 Å of both atoms' shortest: none", "structure": {"cell_A": [[-5.005, 0.0, 0.0], [-1.251, -10.835, 0.0], [0.0, 0.0, 53.76]], "symbols": "B N B N B N B N B N B N B N B N B N B N B N B N B N B N B N B N B N B N B N B N B N B N B N B N B N B N B N B N B N B N B N B N B N B N B N B N B N B N B N B N B N B N B N B N B N B N B N B N B N B N B N B N B N B N B N B N B N B N B N B N O O Gd Nb O O O O Nb Gd O O O O Gd Nb O O O O Nb Gd O O O O Gd Nb O O O O Nb Gd O O O O Gd Nb O O O O Nb Gd O O O O Gd Nb O O O O Nb Gd O O O O Gd Nb O O O O Nb Gd O O O O Gd Nb O O O O Nb Gd O O O O Gd Nb O O O O Nb Gd O O", "substrate_atoms": 120, "positions_from_the_learned_potential_A": [[-4.99, -7.22, 6.66], [-3.74, -7.95, 6.66], [-3.76, -7.96, 9.99], [-5.01, -7.23, 9.99], [-5.0, -7.22, 13.36], [-3.75, -7.95, 13.36], [-3.75, -7.95, 16.59], [-5.0, -7.22, 16.59], [-4.98, -7.22, 19.96], [-3.73, -7.95, 19.95], [-3.71, -7.95, 23.28], [-4.96, -7.23, 23.27], [-2.49, -7.22, 6.66], [-1.23, -7.95, 6.66], [-1.26, -7.96, 9.99], [-2.51, -7.23, 9.99], [-2.5, -7.22, 13.36], [-1.25, -7.95, 13.36], [-1.25, -7.95, 16.59], [-2.5, -7.22, 16.59], [-2.48, -7.23, 19.96], [-1.23, -7.95, 19.95], [-1.21, -7.95, 23.27], [-2.46, -7.23, 23.26], [-3.74, -5.06, 6.66], [-2.49, -5.78, 6.66], [-2.51, -5.79, 9.99], [-3.76, -5.07, 9.99], [-3.75, -5.06, 13.36], [-2.5, -5.78, 13.36], [-2.5, -5.78, 16.59], [-3.75, -5.06, 16.59], [-3.73, -5.06, 19.96], [-2.48, -5.78, 19.95], [-2.46, -5.79, 23.3], [-3.71, -5.06, 23.28], [-4.99, -2.89, 6.66], [-3.74, -3.61, 6.66], [-3.76, -3.62, 9.99], [-5.01, -2.9, 9.99], [-5.0, -2.89, 13.36], [-3.75, -3.61, 13.36], [-3.75, -3.61, 16.59], [-5.0, -2.89, 16.59], [-4.98, -2.89, 19.95], [-3.73, -3.61, 19.95], [-3.71, -3.61, 23.26], [-4.96, -2.89, 23.23], [-1.23, -5.06, 6.66], [-4.99, -5.78, 6.66], [-5.01, -5.79, 9.99], [-1.26, -5.07, 9.99], [-1.25, -5.06, 13.36], [-5.0, -5.78, 13.36], [-5.0, -5.78, 16.59], [-1.25, -5.06, 16.59], [-1.23, -5.06, 19.96], [-4.98, -5.78, 19.95], [-4.96, -5.79, 23.29], [-1.2, -5.06, 23.33], [-2.49, -2.89, 6.66], [-1.23, -3.61, 6.66], [-1.26, -3.62, 9.99], [-2.51, -2.9, 9.99], [-2.5, -2.89, 13.36], [-1.25, -3.61, 13.36], [-1.25, -3.61, 16.59], [-2.5, -2.89, 16.59], [-2.48, -2.89, 19.95], [-1.23, -3.61, 19.95], [-1.2, -3.61, 23.3], [-2.46, -2.89, 23.26], [-3.74, -0.72, 6.66], [-2.49, -1.44, 6.66], [-2.51, -1.45, 9.99], [-3.76, -0.73, 9.99], [-3.75, -0.72, 13.36], [-2.5, -1.44, 13.36], [-2.5, -1.44, 16.59], [-3.75, -0.72, 16.59], [-3.73, -0.72, 19.94], [-2.48, -1.45, 19.94], [-2.46, -1.45, 23.27], [-3.71, -0.73, 23.23], [-1.23, -0.72, 6.66], [-4.99, -1.44, 6.66], [-5.01, -1.45, 9.99], [-1.26, -0.73, 9.99], [-1.25, -0.72, 13.36], [-5.0, -1.44, 13.36], [-5.0, -1.44, 16.59], [-1.25, -0.72, 16.59], [-1.23, -0.72, 19.94], [-4.98, -1.45, 19.94], [-4.96, -1.45, 23.24], [-1.2, -0.73, 23.26], [-3.74, -9.39, 6.66], [-2.49, -10.11, 6.66], [-2.51, -10.12, 9.99], [-3.76, -9.4, 9.99], [-3.75, -9.39, 13.36], [-2.5, -10.11, 13.36], [-2.5, -10.11, 16.59], [-3.75, -9.39, 16.59], [-3.73, -9.39, 19.95], [-2.48, -10.11, 19.94], [-2.46, -10.12, 23.27], [-3.71, -9.4, 23.28], [-1.23, -9.39, 6.66], [-4.99, -10.11, 6.66], [-5.01, -10.12, 9.99], [-1.26, -9.4, 9.99], [-1.25, -9.39, 13.36], [-5.0, -10.11, 13.36], [-5.0, -10.11, 16.59], [-1.25, -9.39, 16.59], [-1.23, -9.39, 19.95], [-4.98, -10.11, 19.94], [-4.96, -10.12, 23.24], [-1.21, -9.4, 23.24], [-3.05, -3.57, 47.1], [-0.52, -0.42, 47.1], [-4.29, -2.0, 46.09], [-2.72, -10.12, 46.03], [-0.81, -3.44, 45.25], [-2.76, -0.56, 45.26], [-0.21, -0.62, 44.4], [-3.36, -3.37, 44.4], [-5.23, -10.13, 43.7], [-1.78, -2.0, 43.38], [-2.82, -0.14, 42.54], [-0.75, -3.86, 42.54], [-0.45, -1.16, 41.63], [-3.11, -2.84, 41.63], [-2.1, -4.71, 40.77], [-4.29, -2.0, 40.47], [-3.08, -0.67, 39.71], [-0.49, -3.33, 39.71], [-3.0, -3.33, 38.96], [-0.57, -0.67, 38.97], [-1.78, -2.0, 38.21], [-5.23, -10.13, 37.91], [-0.61, -2.83, 37.04], [-2.96, -1.16, 37.04], [-3.27, -3.87, 36.12], [-0.3, -0.13, 36.12], [-4.29, -2.0, 35.25], [-2.72, -10.13, 34.95], [-0.89, -3.38, 34.19], [-2.68, -0.62, 34.2], [-0.18, -0.62, 33.45], [-3.39, -3.38, 33.45], [-5.23, -10.13, 32.69], [-1.78, -2.0, 32.39], [-2.8, -0.13, 31.53], [-0.77, -3.87, 31.53], [-0.44, -1.15, 30.61], [-3.13, -2.85, 30.61], [-2.1, -4.71, 29.8], [-4.29, -2.0, 29.45], [-3.04, -0.67, 28.74], [-0.53, -3.32, 28.75], [-3.09, -3.26, 27.89], [-0.48, -0.73, 27.89], [-1.79, -2.0, 27.14], [-5.22, -10.12, 27.06], [-0.85, -3.14, 26.06], [-2.72, -0.86, 26.05], [-3.67, -8.99, 47.1], [-1.14, -5.83, 47.1], [-4.91, -7.42, 46.09], [-2.1, -4.71, 46.03], [-1.43, -8.86, 45.25], [-3.39, -5.98, 45.26], [-0.83, -6.04, 44.4], [-3.99, -8.79, 44.4], [-4.6, -4.71, 43.7], [-2.41, -7.42, 43.38], [-3.44, -5.56, 42.54], [-1.38, -9.28, 42.54], [-1.08, -6.58, 41.63], [-3.74, -8.25, 41.63], [-2.72, -10.13, 40.77], [-4.91, -7.42, 40.47], [-3.7, -6.09, 39.71], [-1.12, -8.74, 39.71], [-3.62, -8.74, 38.96], [-1.2, -6.09, 38.97], [-2.41, -7.42, 38.21], [-4.6, -4.71, 37.91], [-1.24, -8.25, 37.04], [-3.58, -6.58, 37.04], [-3.9, -9.29, 36.12], [-0.92, -5.55, 36.12], [-4.91, -7.42, 35.25], [-2.1, -4.71, 34.95], [-1.51, -8.8, 34.19], [-3.31, -6.04, 34.2], [-0.81, -6.03, 33.45], [-4.02, -8.8, 33.45], [-4.6, -4.71, 32.69], [-2.41, -7.42, 32.39], [-3.43, -5.54, 31.53], [-1.39, -9.29, 31.53], [-1.07, -6.57, 30.62], [-3.76, -8.27, 30.61], [-2.72, -10.13, 29.8], [-4.92, -7.42, 29.46], [-3.67, -6.09, 28.76], [-1.15, -8.75, 28.75], [-3.71, -8.69, 27.89], [-1.12, -6.14, 27.91], [-2.41, -7.41, 27.15], [-4.61, -4.71, 27.08], [-1.46, -8.53, 26.06], [-3.36, -6.28, 26.07]], "relaxed_positions_A": [[-4.99, -7.22, 6.66], [-3.74, -7.95, 6.66], [-3.76, -7.96, 9.99], [-5.01, -7.23, 9.99], [-5.0, -7.22, 13.36], [-3.75, -7.95, 13.36], [-3.75, -7.95, 16.59], [-5.0, -7.22, 16.59], [-4.98, -7.22, 19.91], [-3.73, -7.95, 19.91], [-3.72, -7.95, 23.22], [-4.97, -7.23, 23.23], [-2.49, -7.22, 6.66], [-1.23, -7.95, 6.66], [-1.26, -7.96, 9.99], [-2.51, -7.23, 9.99], [-2.5, -7.22, 13.36], [-1.25, -7.95, 13.36], [-1.25, -7.95, 16.59], [-2.5, -7.22, 16.59], [-2.48, -7.22, 19.91], [-1.23, -7.95, 19.9], [-1.22, -7.95, 23.21], [-2.47, -7.23, 23.21], [-3.74, -5.06, 6.66], [-2.49, -5.78, 6.66], [-2.51, -5.79, 9.99], [-3.76, -5.07, 9.99], [-3.75, -5.06, 13.36], [-2.5, -5.78, 13.36], [-2.5, -5.78, 16.59], [-3.75, -5.06, 16.59], [-3.73, -5.06, 19.91], [-2.48, -5.78, 19.91], [-2.47, -5.79, 23.25], [-3.72, -5.06, 23.24], [-4.99, -2.89, 6.66], [-3.74, -3.61, 6.66], [-3.76, -3.62, 9.99], [-5.01, -2.9, 9.99], [-5.0, -2.89, 13.36], [-3.75, -3.61, 13.36], [-3.75, -3.61, 16.59], [-5.0, -2.89, 16.59], [-4.98, -2.89, 19.9], [-3.73, -3.61, 19.9], [-3.72, -3.61, 23.19], [-4.97, -2.9, 23.15], [-1.23, -5.06, 6.66], [-4.99, -5.78, 6.66], [-5.01, -5.79, 9.99], [-1.26, -5.07, 9.99], [-1.25, -5.06, 13.36], [-5.0, -5.78, 13.36], [-5.0, -5.78, 16.59], [-1.25, -5.06, 16.59], [-1.23, -5.06, 19.91], [-4.98, -5.78, 19.91], [-4.97, -5.79, 23.24], [-1.22, -5.06, 23.27], [-2.49, -2.89, 6.66], [-1.23, -3.61, 6.66], [-1.26, -3.62, 9.99], [-2.51, -2.9, 9.99], [-2.5, -2.89, 13.36], [-1.25, -3.61, 13.36], [-1.25, -3.61, 16.59], [-2.5, -2.89, 16.59], [-2.48, -2.89, 19.9], [-1.23, -3.61, 19.9], [-1.22, -3.61, 23.22], [-2.47, -2.89, 23.2], [-3.74, -0.72, 6.66], [-2.49, -1.44, 6.66], [-2.51, -1.45, 9.99], [-3.76, -0.73, 9.99], [-3.75, -0.72, 13.36], [-2.5, -1.44, 13.36], [-2.5, -1.44, 16.59], [-3.75, -0.72, 16.59], [-3.73, -0.72, 19.89], [-2.48, -1.45, 19.89], [-2.47, -1.45, 23.18], [-3.72, -0.73, 23.14], [-1.23, -0.72, 6.66], [-4.99, -1.44, 6.66], [-5.01, -1.45, 9.99], [-1.26, -0.73, 9.99], [-1.25, -0.72, 13.36], [-5.0, -1.44, 13.36], [-5.0, -1.44, 16.59], [-1.25, -0.72, 16.59], [-1.23, -0.72, 19.89], [-4.98, -1.45, 19.89], [-4.97, -1.45, 23.15], [-1.22, -0.73, 23.17], [-3.74, -9.39, 6.66], [-2.49, -10.11, 6.66], [-2.51, -10.12, 9.99], [-3.76, -9.4, 9.99], [-3.75, -9.39, 13.36], [-2.5, -10.11, 13.36], [-2.5, -10.11, 16.59], [-3.75, -9.39, 16.59], [-3.73, -9.39, 19.9], [-2.48, -10.11, 19.89], [-2.47, -10.12, 23.18], [-3.72, -9.4, 23.22], [-1.23, -9.39, 6.66], [-4.99, -10.11, 6.66], [-5.01, -10.12, 9.99], [-1.26, -9.4, 9.99], [-1.25, -9.39, 13.36], [-5.0, -10.11, 13.36], [-5.0, -10.11, 16.59], [-1.25, -9.39, 16.59], [-1.23, -9.39, 19.9], [-4.98, -10.11, 19.89], [-4.97, -10.12, 23.16], [-1.22, -9.4, 23.17], [-3.04, -3.57, 47.14], [-0.51, -0.41, 47.14], [-4.28, -1.99, 46.13], [-2.72, -10.12, 46.07], [-0.8, -3.43, 45.3], [-2.76, -0.55, 45.3], [-0.2, -0.62, 44.45], [-3.36, -3.37, 44.45], [-5.22, -10.12, 43.75], [-1.78, -1.99, 43.43], [-2.81, -0.14, 42.58], [-0.75, -3.85, 42.58], [-0.45, -1.16, 41.68], [-3.11, -2.83, 41.68], [-2.09, -4.7, 40.81], [-4.28, -2.0, 40.51], [-3.07, -0.67, 39.76], [-0.49, -3.32, 39.76], [-2.99, -3.32, 39.01], [-0.57, -0.67, 39.01], [-1.78, -1.99, 38.26], [-5.22, -10.12, 37.95], [-0.61, -2.83, 37.09], [-2.95, -1.16, 37.09], [-3.26, -3.87, 36.16], [-0.29, -0.12, 36.16], [-4.28, -2.0, 35.3], [-2.72, -10.12, 34.99], [-0.88, -3.38, 34.24], [-2.68, -0.61, 34.24], [-0.18, -0.61, 33.49], [-3.39, -3.38, 33.49], [-5.22, -10.12, 32.74], [-1.78, -2.0, 32.44], [-2.8, -0.12, 31.57], [-0.76, -3.87, 31.57], [-0.42, -1.15, 30.64], [-3.14, -2.84, 30.64], [-2.09, -4.7, 29.78], [-4.28, -2.0, 29.46], [-3.03, -0.68, 28.76], [-0.53, -3.31, 28.76], [-3.08, -3.27, 27.92], [-0.48, -0.72, 27.92], [-1.78, -2.0, 27.16], [-5.22, -10.12, 27.01], [-0.85, -3.11, 26.06], [-2.72, -0.9, 26.06], [-3.67, -8.98, 47.14], [-1.14, -5.83, 47.14], [-4.91, -7.41, 46.13], [-2.09, -4.7, 46.07], [-1.43, -8.85, 45.3], [-3.38, -5.97, 45.3], [-0.83, -6.04, 44.45], [-3.98, -8.79, 44.45], [-4.6, -4.7, 43.75], [-2.4, -7.41, 43.43], [-3.44, -5.55, 42.58], [-1.37, -9.27, 42.58], [-1.08, -6.58, 41.68], [-3.73, -8.25, 41.68], [-2.72, -10.12, 40.81], [-4.91, -7.41, 40.51], [-3.7, -6.09, 39.76], [-1.11, -8.74, 39.76], [-3.62, -8.74, 39.01], [-1.2, -6.09, 39.01], [-2.41, -7.41, 38.26], [-4.6, -4.7, 37.95], [-1.23, -8.25, 37.09], [-3.58, -6.58, 37.09], [-3.89, -9.28, 36.16], [-0.92, -5.54, 36.16], [-4.91, -7.41, 35.3], [-2.09, -4.7, 34.99], [-1.51, -8.79, 34.24], [-3.3, -6.03, 34.24], [-0.8, -6.03, 33.49], [-4.01, -8.8, 33.49], [-4.6, -4.7, 32.74], [-2.41, -7.41, 32.44], [-3.42, -5.54, 31.57], [-1.39, -9.29, 31.57], [-1.04, -6.57, 30.65], [-3.77, -8.26, 30.65], [-2.72, -10.12, 29.78], [-4.91, -7.41, 29.46], [-3.66, -6.09, 28.76], [-1.15, -8.73, 28.76], [-3.7, -8.69, 27.92], [-1.11, -6.14, 27.93], [-2.4, -7.41, 27.17], [-4.6, -4.71, 27.01], [-1.45, -8.5, 26.07], [-3.35, -6.32, 26.07]], "largest_force_eV_per_A": 0.035}, "run_times": ["structure search with the learned potential PET-MAD and D3 (216 atoms): 611 s on 16 vCPUs (Intel Xeon).", "r²SCAN+rVV10 potentials and edges of a bulk crystal in our DFT code (4 atoms): 3 s on 16 vCPUs (AMD EPYC).", "HSE06 band edges of a bulk crystal in our DFT code (4 atoms): 4 s on 16 vCPUs (AMD EPYC).", "r²SCAN+rVV10 potentials and edges of a bulk crystal in our DFT code (12 atoms): 18 s on 16 vCPUs (AMD EPYC).", "HSE06 band edges of a bulk crystal in our DFT code (12 atoms): 48 s on 16 vCPUs (AMD EPYC).", "r²SCAN+rVV10 relaxation of a slab in our DFT code, 2 runs (96 to 216 atoms): 390 to 3,226 s each on 16 vCPUs (Intel Xeon).", "r²SCAN+rVV10 single point of a slab in our DFT code, 2 runs (96 to 216 atoms): 108 to 294 s each on 16 vCPUs (AMD EPYC, Intel Xeon).", "r²SCAN+rVV10 relaxation of a slab in our DFT code (120 atoms): 41 s on 16 vCPUs (Intel Xeon).", "r²SCAN+rVV10 single point of a slab in our DFT code (120 atoms): 25 s on 16 vCPUs (Intel Xeon)."]}